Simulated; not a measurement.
{"material": "P4/mmm NbRu(101) on Fm-3m SnF₃(110)", "family": "metals on semiconductors and insulators", "design": {"substrate": "SnF3", "film": "NbRu", "fit": 1}, "method": "One abrupt interface between two stoichiometric slabs in vacuum, at 0 K, with the film strained to the substrate. Indices are on the axes of each space group's standard setting. Each crystal was relaxed beforehand in r²SCAN+rVV10 in VASP. The learned potential PET-MAD ranked its faces and endings, and with D3 chose the arrangement, and but for magnetic metals and some other magnets set the film's thinning and inner displacements and each slab's far face, which DFT holds as they are. r²SCAN+rVV10 in our DFT code (PAW, 480 eV, dipole correction) relaxed up to 6 Å on each side of the interface, and the same atoms of each slab alone, for up to three pairs of endings. The values are those of the pair with the highest work of separation less the cost of its two cuts, which is the potential's less what the bare slabs gain in DFT. Band edges are those of the unstrained bulk crystals in HSE06, plus any spin–orbit shift from r²SCAN in VASP, lined up by the atoms' potentials in each slab's middle, and followed to the interface along any field there.", "check_against_measurements": {"summary": "The barriers were compared with published measurements on 249 pairs, whatever face was measured and with a pair's two barriers related by its measured gap, and were 0.45 eV off for electrons and 0.53 for holes (root mean square), with the largest misses on wide gaps. Their differences between two substrates under one metal beat predicting none, though for electrons only narrowly without the gaps of over 5 eV, but those between two metals on one substrate didn't: they were 0.44 eV off against 0.38, though 70% of those measured at 0.2 eV or more had the right sign. The works were compared with those of 62 pairs, mostly from liquid drops on ceramics or glass and then raised by 28% (the median by which the solid metals' calculated surface energies exceed their liquids' measured surface tensions), and were 0.76 J/m² too high on average, most of all on nitrides, SiC and diamond, and their differences were worse than predicting none (1.04 against 0.54 J/m²). The dipole is unchecked. Where two metals' barriers were calculated to differ by 0.65 eV or more, the measured difference was typically a third of that, so a ranking of metals is the calculation's, and may not hold in real contacts. The 25 electron barriers that were calculated at 0.6 eV or less, with 1.5 eV or more for holes, were 0.5 eV too low on average. About a fifth of the library was added after this comparison: most of its magnets, ordered alloys and semimetals, every crystal of over 24 atoms, and those with Pr, Nd or a noble gas. Eleven electron barriers with those metals, seven of them Cr's, were then 0.77 eV off, or 0.43 without Cr on BN, which was 2.2 eV too low. Three more were stopped unfinished.", "properties": {"electron barrier": {"bar": "missed, with an error in a change of substrate of 0.63 eV, against a bar of 0.40 and 1.31 for predicting no change", "least_change_taken_as_resolved": "0.65 eV"}, "hole barrier": {"bar": "missed, with an error in a change of substrate of 0.80 eV, against a bar of 0.40 and 1.71 for predicting no change", "least_change_taken_as_resolved": "0.8 eV"}}, "failed": {"a barrier's change between two metals on one substrate": "an error of 0.44 eV, against a bar of 0.40 and 0.38 for predicting no change", "work of separation": "an error in a change of 1.04 J/m², against a bar of 0.45 and 0.54 for predicting no change"}}, "known_limit": "Against measurements of liquid metals on crystals with a gap, this method's works of separation did worse than predicting no change. They are those of ideal, clean faces, and can be many times the measured ones, above all on diamond, SiC and nitrides. Our DFT code often warns that a k-mesh, which is shifted off Γ, lacks the crystal's symmetry. For 107 bulk crystals with that warning, the HSE06 gaps were within 0.1 eV of VASP's. Its effect on the slabs is untested.", "warnings": ["Nothing tests how far the two crystals would react in time, or whether this interface could be grown. Other faces, endings or oxygen contents can give very different values."], "caution": "Some of these results are doubtful; see the notes after them.", "substrate": {"formula": "SnF3", "space_group": "Fm-3m", "lattice_lengths_A": [8.683, 8.683, 8.683], "face": "(110)", "cells_in_the_ending": 1, "outer_planes_before_relaxing": "F₂, Sn₂F₂ at 1.7 Å (the cut goes through a plane of F₄, and leaves it partly filled, with F₂)", "on_the_relaxed_bare_face": "each element's outermost atom lies at a depth of 0.0 Å for F and 0.8 Å for Sn", "hse06_gap_eV": 3.97, "r2scan_rvv10_gap_without_spin_orbit_coupling_eV": 3.2, "spin_orbit_coupling_included": true, "bare_ionisation_energy_eV": 8.08, "bare_electron_affinity_eV": 4.11}, "film": {"formula": "NbRu", "space_group": "P4/mmm", "lattice_lengths_A": [3.039, 3.039, 3.399], "face": "(101)", "cells_in_the_ending": 1, "outer_planes_before_relaxing": "NbRu, NbRu at 2.3 Å", "on_the_relaxed_bare_face": "each element's outermost atom lies at a depth of 0.0 Å for Nb and 0.3 Å for Ru", "note": "The lattice lengths are the unstrained crystal's, and the bare levels the strained film's.", "bare_work_function_eV": 4.62}, "fit": "4 cells of NbRu(101) on 1 of SnF₃(110), with [010] along [1-10], in 53.3 Å² and 96 atoms; the film is strained by +1.0% and −4.8% in the plane and +2.6% along its normal", "values": {"electron_barrier_eV": 1.63, "hole_barrier_eV": 2.34, "work_of_separation_J_per_m2": 2.16, "shortest_distance_across_A": 1.9, "interface_dipole_eV": -1.12}, "standard_errors": {}, "definitions": {"electron_barrier_eV": "The substrate's conduction edge less the Fermi level.", "hole_barrier_eV": "The Fermi level less the substrate's valence edge.", "work_of_separation_J_per_m2": "The energy to part the interface into two relaxed slabs, with the film still strained.", "shortest_distance_across_A": "The shortest distance between an atom of the substrate and one of the film.", "interface_dipole_eV": "How far joining raises the film's levels against the substrate's, from where a common vacuum level puts them."}, "search": ["the learned potential PET-MAD, with D3's dispersion, relaxed 32 placings, and has a work of separation of 2.27 J/m² for this one", "SnF₃ ends, before relaxing and in one cell of its face, in F₂, Sn₂F₂ at 1.7 Å (the cut goes through a plane of F₄, and leaves it partly filled, with F₂)", "NbRu ends, before relaxing and in one cell of its face, in NbRu, NbRu at 2.3 Å"], "other_endings": [], "bonding": "shortest distance across 1.90 Å (Nb–F, the film's atom first); contacts within 1.17 times their covalent radii and 0.7 Å of both atoms' shortest: Nb–F 9.4 per nm² at 1.90–2.21 Å, Ru–F 1.9 per nm² at 2.13 Å, Ru–Sn 5.6 per nm² at 2.69–3.17 Å, Nb–Sn 3.8 per nm² at 2.84–2.89 Å", "structure": {"cell_A": [[6.14, 0.0, 0.0], [0.0, 8.683, 0.0], [0.0, 0.0, 43.2]], "symbols": "F F Sn Sn F F F F F F Sn Sn F F F F F F Sn Sn F F F F F F Sn Sn F F F F F F Sn Sn F F F F F F Sn Sn F F F F Nb Ru Nb Ru Nb Ru Nb Ru Nb Ru Nb Ru Nb Ru Nb Ru Nb Ru Nb Ru Nb Ru Nb Ru Nb Ru Nb Ru Nb Ru Nb Ru Nb Ru Nb Ru Nb Ru Nb Ru Nb Ru Nb Ru Nb Ru Nb Ru", "substrate_atoms": 48, "positions_from_the_learned_potential_A": [[1.59, 0.11, 6.68], [4.54, 0.1, 6.66], [3.07, 4.09, 7.58], [3.07, 8.51, 7.84], [3.08, 1.73, 8.47], [3.07, 6.51, 7.7], [4.72, 4.35, 8.76], [1.82, 4.38, 9.18], [4.55, 8.11, 9.32], [1.61, 8.11, 9.33], [0.0, 8.39, 10.56], [0.03, 4.06, 10.53], [6.14, 6.45, 10.79], [0.01, 1.58, 10.04], [1.4, 0.0, 11.94], [4.74, 0.0, 11.94], [1.67, 4.34, 12.21], [4.47, 4.34, 12.21], [3.07, 4.34, 13.61], [3.07, 0.0, 13.61], [3.07, 2.36, 13.61], [3.07, 6.32, 13.61], [4.47, 4.34, 15.01], [1.67, 4.34, 15.01], [4.74, 0.0, 15.28], [1.4, 0.0, 15.28], [0.0, 0.0, 16.68], [0.0, 4.34, 16.68], [0.0, 6.7, 16.68], [0.0, 1.98, 16.68], [1.4, 0.0, 18.08], [4.74, 0.0, 18.08], [1.67, 4.34, 18.35], [4.47, 4.34, 18.35], [3.06, 4.45, 19.75], [3.16, 0.09, 19.81], [3.07, 2.49, 19.93], [3.17, 6.41, 19.66], [4.55, 4.49, 21.14], [1.63, 4.59, 21.12], [5.13, 8.51, 21.04], [1.79, 8.5, 21.64], [0.09, 8.47, 22.74], [5.95, 5.18, 22.62], [3.68, 6.64, 22.66], [3.92, 1.83, 22.66], [0.39, 1.9, 22.62], [2.13, 3.37, 23.48], [0.62, 8.22, 36.54], [2.16, 1.7, 36.3], [0.62, 1.71, 34.15], [2.15, 8.21, 34.27], [0.62, 8.28, 31.87], [2.15, 1.77, 31.87], [0.62, 2.28, 29.62], [2.15, 0.12, 29.42], [0.63, 0.18, 27.24], [2.15, 2.34, 27.18], [0.6, 2.33, 24.65], [2.14, 0.14, 25.2], [0.62, 3.88, 36.54], [2.16, 6.04, 36.3], [0.62, 6.05, 34.15], [2.15, 3.87, 34.27], [0.62, 3.94, 31.87], [2.15, 6.11, 31.87], [0.62, 6.62, 29.62], [2.16, 4.46, 29.41], [0.61, 4.45, 27.22], [2.15, 6.64, 27.26], [0.62, 6.68, 24.91], [2.17, 4.64, 25.19], [3.69, 8.22, 36.54], [5.23, 1.7, 36.3], [3.69, 1.71, 34.15], [5.22, 8.21, 34.27], [3.69, 8.28, 31.87], [5.22, 1.77, 31.87], [3.69, 2.28, 29.62], [5.22, 0.12, 29.41], [3.68, 0.16, 27.21], [5.22, 2.32, 27.21], [3.74, 2.24, 24.51], [5.22, 0.18, 25.19], [3.69, 3.88, 36.54], [5.23, 6.04, 36.3], [3.69, 6.05, 34.15], [5.22, 3.87, 34.27], [3.69, 3.94, 31.87], [5.22, 6.11, 31.87], [3.69, 6.62, 29.63], [5.22, 4.46, 29.41], [3.69, 4.48, 27.2], [5.22, 6.63, 27.22], [3.64, 6.7, 24.56], [5.2, 4.41, 25.09]], "relaxed_positions_A": [[1.59, 0.11, 6.68], [4.54, 0.1, 6.66], [3.07, 4.09, 7.58], [3.07, 8.51, 7.84], [3.08, 1.73, 8.47], [3.07, 6.51, 7.7], [4.72, 4.35, 8.76], [1.82, 4.38, 9.18], [4.55, 8.11, 9.32], [1.61, 8.11, 9.33], [0.0, 8.39, 10.56], [0.03, 4.06, 10.53], [6.14, 6.45, 10.79], [0.01, 1.58, 10.04], [1.4, 0.0, 11.94], [4.74, 0.0, 11.94], [1.67, 4.34, 12.21], [4.47, 4.34, 12.21], [3.07, 4.34, 13.61], [3.07, 0.0, 13.61], [3.07, 2.36, 13.61], [3.07, 6.32, 13.61], [4.47, 4.34, 15.01], [1.67, 4.34, 15.01], [4.74, 0.0, 15.28], [1.4, 0.0, 15.28], [0.0, 0.0, 16.68], [0.0, 4.34, 16.68], [0.0, 6.7, 16.68], [0.0, 1.98, 16.68], [1.4, 0.0, 18.08], [4.74, 0.0, 18.08], [1.67, 4.34, 18.35], [4.47, 4.34, 18.35], [3.05, 4.51, 19.73], [3.18, 0.13, 19.78], [3.03, 2.58, 19.99], [3.15, 6.47, 19.59], [4.59, 4.56, 21.06], [1.61, 4.71, 21.11], [5.09, 8.45, 21.09], [1.66, 8.3, 21.37], [0.15, 8.37, 22.69], [5.98, 5.06, 22.6], [3.7, 6.55, 22.7], [3.88, 1.83, 22.64], [0.4, 1.78, 22.56], [2.08, 3.32, 23.46], [0.55, 8.17, 36.51], [2.09, 1.66, 36.27], [0.55, 1.66, 34.12], [2.09, 8.17, 34.24], [0.55, 8.23, 31.84], [2.09, 1.72, 31.84], [0.55, 2.22, 29.6], [2.09, 0.05, 29.39], [0.55, 0.13, 27.24], [2.09, 2.27, 27.18], [0.55, 2.27, 24.61], [2.07, 0.1, 25.17], [0.55, 3.83, 36.51], [2.09, 6.0, 36.27], [0.55, 6.0, 34.12], [2.09, 3.83, 34.24], [0.55, 3.89, 31.84], [2.09, 6.06, 31.84], [0.55, 6.54, 29.59], [2.09, 4.4, 29.36], [0.55, 4.38, 27.19], [2.08, 6.59, 27.25], [0.55, 6.65, 24.91], [2.1, 4.61, 25.15], [3.62, 8.17, 36.51], [5.16, 1.66, 36.27], [3.62, 1.66, 34.12], [5.16, 8.17, 34.24], [3.62, 8.23, 31.84], [5.16, 1.72, 31.84], [3.62, 2.22, 29.61], [5.16, 0.05, 29.38], [3.61, 0.09, 27.22], [5.14, 2.26, 27.17], [3.66, 2.18, 24.5], [5.16, 0.1, 25.16], [3.62, 3.83, 36.51], [5.16, 6.0, 36.27], [3.62, 6.0, 34.12], [5.16, 3.83, 34.24], [3.62, 3.89, 31.84], [5.16, 6.06, 31.84], [3.62, 6.54, 29.61], [5.15, 4.4, 29.36], [3.62, 4.42, 27.17], [5.15, 6.59, 27.21], [3.57, 6.66, 24.62], [5.18, 4.42, 25.09]], "largest_force_eV_per_A": 0.052}, "notes_on_the_results": {"warnings": ["SnF₃'s bare levels, and so the dipole, are those of its partly filled plane, and may be far from a real surface's. So may the line-up, where the crystals hardly bond.", "The joined cell has rearranged, moving an atom of F in SnF₃ by 3.4 Å, and another search could end elsewhere.", "The crystals have begun to react or mix, and the values include that. These atoms have lost at least half of their shortest bonds to their own crystal, and are bonded to the other: 2 F of SnF₃ (from Sn to Nb).", "Alone, the slab of SnF₃ has rearranged, moving an atom of F by 1.8 Å. Its bare levels are that slab's, and the work is measured against it."]}, "run_times": ["structure search with the learned potential PET-MAD and D3 (96 atoms): 210 s on 16 vCPUs (Intel Xeon).", "r²SCAN+rVV10 potentials and edges of a bulk crystal in our DFT code (8 atoms): 5 s on 16 vCPUs (AMD EPYC).", "HSE06 band edges of a bulk crystal in our DFT code (8 atoms): 7 s on 16 vCPUs (AMD EPYC).", "r²SCAN+rVV10 relaxation of a slab in our DFT code, 3 runs (48 to 96 atoms): 56 to 353 s each on 16 vCPUs (AMD EPYC).", "r²SCAN+rVV10 single point of a slab in our DFT code, 3 runs (48 to 96 atoms): 33 to 192 s each on 16 vCPUs (AMD EPYC)."]}